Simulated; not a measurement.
{"material": "I-4 ZnGa₂S₄(100) on Pbcn Rh₂O₃(100)", "family": "junctions of semiconductors and insulators", "design": {"substrate": "Rh2O3", "film": "ZnGa2S4", "fit": 1}, "method": "One abrupt interface between two stoichiometric slabs in vacuum, at 0 K, with the film strained to the substrate. Indices are on the axes of each space group's standard setting. Each crystal was relaxed beforehand in r²SCAN+rVV10 in VASP. The learned potential PET-MAD ranked its faces and endings, and with D3 chose the arrangement, and but for magnetic metals and some other magnets set the film's thinning and inner displacements and each slab's far face, which DFT holds as they are. r²SCAN+rVV10 in our DFT code (PAW, 480 eV, dipole correction) relaxed up to 6 Å on each side of the interface, and the same atoms of each slab alone, for up to three pairs of endings. The values are those of the pair with the highest work of separation less the cost of its two cuts, which is the potential's less what the bare slabs gain in DFT. Band edges are those of the unstrained bulk crystals in HSE06, plus any spin–orbit shift from r²SCAN in VASP, lined up by the atoms' potentials in each slab's middle, and followed to the interface along any field there.", "check_against_measurements": {"summary": "The valence offsets were compared with published measurements on 103 pairs, whatever face was measured, and the conduction offsets on 40, many of them derived from measured gaps. They were 0.91 and 0.93 eV off (root mean square). Half of the valence offsets were within 0.38 eV, but 19 missed by over 1 eV, and the worst by 3.9 eV. Sorted afterwards, those with a face that is said to be made neutral by a partly filled plane, or with a warning of a field, did no better than predicting no change, and those with a gap of over 6 eV were about 1.2 eV off. The work and the dipole are unchecked. About a fifth of the library was added after this comparison: most of its magnets, ordered alloys and semimetals, every crystal of over 24 atoms, and those with Pr, Nd or a noble gas.", "properties": {"valence offset": {"bar": "missed, with a mean error in a change of 0.92 eV, against a bar of 0.35 and 1.76 for predicting no change", "least_change_taken_as_resolved": "0.95 eV"}, "conduction offset": {"bar": "missed, with a mean error in a change of 0.70 eV, against a bar of 0.35 and 1.42 for predicting no change", "least_change_taken_as_resolved": "0.95 eV"}}}, "known_limit": "Our DFT code often warns that a k-mesh, which is shifted off Γ, lacks the crystal's symmetry. For 107 bulk crystals with that warning, the HSE06 gaps were within 0.1 eV of VASP's. Its effect on the slabs is untested.", "warnings": ["Nothing tests how far the two crystals would react in time, or whether this interface could be grown. Other faces, endings or oxygen contents can give very different values."], "caution": "Some of these results are doubtful; see the notes after them.", "substrate": {"formula": "Rh2O3", "space_group": "Pbcn", "lattice_lengths_A": [7.244, 5.177, 5.38], "face": "(100)", "cells_in_the_ending": 1, "outer_planes_before_relaxing": "O₂, Rh₂ at 0.3 Å, O₂ at 1.1 Å, Rh₂ at 1.9 Å", "on_the_relaxed_bare_face": "each element's outermost atom lies at a depth of 0.0 Å for O and 0.3 Å for Rh", "hse06_gap_eV": 2.56, "r2scan_rvv10_gap_without_spin_orbit_coupling_eV": 0.99, "spin_orbit_coupling_included": true, "bare_ionisation_energy_eV": 6.06, "bare_electron_affinity_eV": 3.5}, "film": {"formula": "ZnGa2S4", "space_group": "I-4", "lattice_lengths_A": [5.279, 5.279, 10.337], "face": "(100)", "cells_in_the_ending": 1, "outer_planes_before_relaxing": "S₂, ZnGa₂ at 1.4 Å, S₄ at 2.7 Å (the cut goes through a plane of S₄, and leaves it partly filled, with S₂)", "on_the_relaxed_bare_face": "each element's outermost atom lies at a depth of 0.0 Å for S, 1.2 Å for Ga and 1.7 Å for Zn", "note": "The lattice lengths are the unstrained crystal's, and the bare levels the strained film's.", "hse06_gap_eV": 3.57, "r2scan_rvv10_gap_without_spin_orbit_coupling_eV": 2.95, "spin_orbit_coupling_included": true, "bare_ionisation_energy_eV": 7.73, "bare_electron_affinity_eV": 4.15}, "fit": "1 cell of ZnGa₂S₄(100) on 2 of Rh₂O₃(100), with [010] along [001], in 55.7 Å² and 189 atoms; the film is strained by +1.9% and +0.2% in the plane and −0.9% along its normal", "values": {"valence_offset_eV": 0.08, "conduction_offset_eV": 1.08, "work_of_separation_J_per_m2": 1.0, "shortest_distance_across_A": 2.21, "interface_dipole_eV": 1.74, "alignment": "between types I and II, as the two valence edges are nearly level"}, "standard_errors": {}, "definitions": {"valence_offset_eV": "The film's valence edge less the substrate's.", "conduction_offset_eV": "The film's conduction edge less the substrate's.", "work_of_separation_J_per_m2": "The energy to part the interface into two relaxed slabs, with the film still strained.", "shortest_distance_across_A": "The shortest distance between an atom of the substrate and one of the film.", "interface_dipole_eV": "How far joining raises the film's levels against the substrate's, from where a common vacuum level puts them."}, "search": ["the learned potential PET-MAD, with D3's dispersion, relaxed 32 placings, and has a work of separation of 1.12 J/m² for this one", "Rh₂O₃ ends, before relaxing and in one cell of its face, in O₂, Rh₂ at 0.3 Å, O₂ at 1.1 Å, Rh₂ at 1.9 Å", "ZnGa₂S₄ ends, before relaxing and in one cell of its face, in S₂, ZnGa₂ at 1.4 Å, S₄ at 2.7 Å (the cut goes through a plane of S₄, and leaves it partly filled, with S₂)"], "other_endings": [], "bonding": "shortest distance across 2.21 Å (S–Rh, the film's atom first); contacts within 1.17 times their covalent radii and 0.7 Å of both atoms' shortest: S–Rh 3.6 per nm² at 2.21–2.28 Å, Ga–Rh 1.8 per nm² at 2.53 Å", "structure": {"cell_A": [[0.0, 5.38, 0.0], [-10.354, 0.0, 0.0], [0.0, 0.0, 57.6]], "symbols": "O O Rh Rh O O Rh Rh O O O O Rh Rh O O Rh Rh O O O O Rh Rh O O Rh Rh O O O O Rh Rh O O Rh Rh O O O O Rh Rh O O Rh Rh O O O O Rh Rh O O Rh Rh O O O O Rh Rh O O Rh Rh O O O O Rh Rh O O Rh Rh O O O O Rh Rh O O Rh Rh O O O O Rh Rh O O Rh Rh O O O O Rh Rh O O Rh Rh O O O O Rh Rh O O Rh Rh O O O O Rh Rh O O Rh Rh O O O O Rh Rh O O Rh Rh O O S S Zn Ga Ga S S S S Zn Ga Ga S S S S Zn Ga Ga S S S S Zn Ga Ga S S S S Zn Ga Ga S S S S Zn Ga Ga S S S S Zn Ga Ga S S", "substrate_atoms": 140, "positions_from_the_learned_potential_A": [[-4.64, 2.04, 6.9], [-0.54, 4.73, 6.9], [-3.96, 0.2, 7.24], [-1.22, 2.89, 7.24], [-2.86, 4.04, 7.9], [-2.32, 1.35, 7.9], [-1.31, 5.21, 8.72], [-3.87, 2.52, 8.72], [-0.56, 3.27, 9.08], [-4.63, 0.58, 9.08], [-2.05, 0.61, 10.5], [-3.13, 3.3, 10.51], [-1.3, 2.52, 10.83], [-3.87, 5.21, 10.83], [-4.92, 1.34, 11.6], [-0.26, 4.03, 11.61], [-3.88, 2.85, 12.38], [-1.3, 0.16, 12.38], [-3.14, 4.77, 12.7], [-2.04, 2.08, 12.7], [-4.63, 2.08, 14.13], [-0.55, 4.77, 14.13], [-3.88, 0.16, 14.45], [-1.29, 2.85, 14.45], [-2.85, 4.04, 15.23], [-2.33, 1.34, 15.23], [-1.29, 5.22, 16.0], [-3.88, 2.53, 16.0], [-0.55, 3.3, 16.32], [-4.63, 0.61, 16.32], [-2.04, 0.61, 17.75], [-3.14, 3.3, 17.75], [-1.3, 2.53, 18.08], [-3.88, 5.22, 18.08], [-4.92, 1.34, 18.85], [-0.26, 4.04, 18.85], [-3.88, 2.85, 19.62], [-1.3, 0.16, 19.62], [-3.14, 4.77, 19.95], [-2.04, 2.08, 19.95], [-4.63, 2.08, 21.37], [-0.55, 4.77, 21.37], [-3.88, 0.16, 21.7], [-1.29, 2.85, 21.7], [-2.85, 4.04, 22.47], [-2.33, 1.34, 22.47], [-1.29, 5.22, 23.24], [-3.88, 2.53, 23.24], [-0.55, 3.3, 23.57], [-4.63, 0.61, 23.57], [-2.04, 0.61, 25.0], [-3.14, 3.3, 25.0], [-1.3, 2.53, 25.32], [-3.88, 5.22, 25.32], [-4.92, 1.35, 26.08], [-0.26, 4.04, 26.09], [-3.88, 2.86, 26.85], [-1.29, 0.17, 26.87], [-3.13, 4.77, 27.19], [-2.04, 2.08, 27.2], [-4.64, 2.11, 28.55], [-0.56, 4.8, 28.6], [-3.86, 0.2, 28.98], [-1.3, 2.91, 29.02], [-2.85, 4.07, 29.83], [-2.32, 1.35, 29.86], [-1.28, 5.19, 30.67], [-3.95, 2.54, 30.47], [-0.53, 3.34, 30.82], [-4.62, 0.66, 30.75], [-9.81, 2.04, 6.9], [-5.72, 4.73, 6.9], [-9.14, 0.2, 7.24], [-6.4, 2.89, 7.24], [-8.04, 4.04, 7.9], [-7.5, 1.35, 7.9], [-6.49, 5.21, 8.72], [-9.04, 2.52, 8.72], [-5.74, 3.27, 9.08], [-9.8, 0.58, 9.08], [-7.22, 0.61, 10.5], [-8.31, 3.3, 10.51], [-6.48, 2.52, 10.83], [-9.05, 5.21, 10.83], [-10.09, 1.34, 11.6], [-5.44, 4.03, 11.61], [-9.06, 2.85, 12.38], [-6.47, 0.16, 12.38], [-8.31, 4.77, 12.7], [-7.22, 2.08, 12.7], [-9.8, 2.08, 14.13], [-5.73, 4.77, 14.13], [-9.06, 0.16, 14.45], [-6.47, 2.85, 14.45], [-8.03, 4.04, 15.23], [-7.5, 1.34, 15.23], [-6.47, 5.22, 16.0], [-9.06, 2.53, 16.0], [-5.73, 3.3, 16.32], [-9.8, 0.61, 16.32], [-7.22, 0.61, 17.75], [-8.31, 3.3, 17.75], [-6.47, 2.53, 18.08], [-9.06, 5.22, 18.08], [-10.09, 1.34, 18.85], [-5.44, 4.04, 18.85], [-9.06, 2.85, 19.62], [-6.47, 0.16, 19.62], [-8.31, 4.77, 19.95], [-7.22, 2.08, 19.95], [-9.8, 2.08, 21.37], [-5.73, 4.77, 21.37], [-9.06, 0.16, 21.7], [-6.47, 2.85, 21.7], [-8.03, 4.04, 22.47], [-7.5, 1.34, 22.47], [-6.47, 5.22, 23.24], [-9.06, 2.53, 23.24], [-5.73, 3.3, 23.57], [-9.8, 0.61, 23.57], [-7.22, 0.61, 25.0], [-8.31, 3.3, 25.0], [-6.47, 2.53, 25.32], [-9.06, 5.22, 25.32], [-10.09, 1.35, 26.1], [-5.44, 4.04, 26.08], [-9.05, 2.87, 26.87], [-6.47, 0.17, 26.86], [-8.31, 4.77, 27.2], [-7.22, 2.09, 27.19], [-9.81, 2.13, 28.65], [-5.71, 4.8, 28.58], [-9.08, 0.16, 28.99], [-6.48, 2.91, 28.97], [-8.04, 4.04, 29.82], [-7.51, 1.36, 29.74], [-6.4, 5.26, 30.5], [-9.11, 2.48, 30.49], [-5.73, 3.37, 30.76], [-9.83, 0.64, 30.81], [-6.44, 3.2, 50.7], [-3.74, 0.58, 50.59], [-7.25, 4.28, 48.98], [-2.94, 4.92, 48.88], [-5.15, 1.93, 49.48], [-1.13, 0.54, 47.98], [-9.03, 3.19, 47.94], [-3.86, 3.18, 47.9], [-6.3, 0.63, 47.87], [-2.43, 1.92, 46.57], [-7.7, 1.88, 46.6], [-10.25, 4.57, 46.59], [-6.34, 3.24, 45.35], [-3.83, 0.52, 45.31], [-9.04, 0.6, 45.27], [-1.12, 3.25, 45.21], [-7.66, 4.6, 43.99], [-2.51, 4.59, 43.98], [-5.08, 1.9, 43.98], [-1.15, 0.55, 42.73], [-9.02, 3.21, 42.69], [-3.85, 3.3, 42.65], [-6.32, 0.55, 42.61], [-2.48, 1.91, 41.37], [-7.69, 1.9, 41.37], [-10.26, 4.59, 41.36], [-6.32, 3.24, 40.12], [-3.84, 0.52, 40.07], [-9.03, 0.61, 40.04], [-1.14, 3.24, 40.0], [-7.66, 4.6, 38.76], [-2.51, 4.59, 38.75], [-5.08, 1.9, 38.75], [-1.22, 0.6, 37.49], [-9.09, 3.23, 37.56], [-3.81, 3.26, 37.41], [-6.33, 0.54, 37.4], [-2.46, 1.94, 35.93], [-7.78, 1.9, 36.28], [-0.01, 4.57, 36.19], [-6.28, 3.11, 35.06], [-3.7, 0.34, 34.72], [-9.12, 0.63, 34.94], [-1.07, 3.36, 34.64], [-7.4, 4.76, 34.12], [-2.26, 4.86, 32.99], [-5.09, 1.75, 33.55], [-3.35, 2.81, 32.58], [-6.92, 0.84, 32.5]], "relaxed_positions_A": [[-4.64, 2.04, 6.9], [-0.54, 4.73, 6.9], [-3.96, 0.2, 7.24], [-1.22, 2.89, 7.24], [-2.86, 4.04, 7.9], [-2.32, 1.35, 7.9], [-1.31, 5.21, 8.72], [-3.87, 2.52, 8.72], [-0.56, 3.27, 9.08], [-4.63, 0.58, 9.08], [-2.05, 0.61, 10.5], [-3.13, 3.3, 10.51], [-1.3, 2.52, 10.83], [-3.87, 5.21, 10.83], [-4.92, 1.34, 11.6], [-0.26, 4.03, 11.61], [-3.88, 2.85, 12.38], [-1.3, 0.16, 12.38], [-3.14, 4.77, 12.7], [-2.04, 2.08, 12.7], [-4.63, 2.08, 14.13], [-0.55, 4.77, 14.13], [-3.88, 0.16, 14.45], [-1.29, 2.85, 14.45], [-2.85, 4.04, 15.23], [-2.33, 1.34, 15.23], [-1.29, 5.22, 16.0], [-3.88, 2.53, 16.0], [-0.55, 3.3, 16.32], [-4.63, 0.61, 16.32], [-2.04, 0.61, 17.75], [-3.14, 3.3, 17.75], [-1.3, 2.53, 18.08], [-3.88, 5.22, 18.08], [-4.92, 1.34, 18.85], [-0.26, 4.04, 18.85], [-3.88, 2.85, 19.62], [-1.3, 0.16, 19.62], [-3.14, 4.77, 19.95], [-2.04, 2.08, 19.95], [-4.63, 2.08, 21.37], [-0.55, 4.77, 21.37], [-3.88, 0.16, 21.7], [-1.29, 2.85, 21.7], [-2.85, 4.04, 22.47], [-2.33, 1.34, 22.47], [-1.29, 5.22, 23.24], [-3.88, 2.53, 23.24], [-0.55, 3.3, 23.57], [-4.63, 0.61, 23.57], [-2.04, 0.61, 25.0], [-3.14, 3.3, 25.0], [-1.3, 2.53, 25.32], [-3.88, 5.22, 25.32], [-4.91, 1.35, 26.08], [-0.27, 4.04, 26.08], [-3.88, 2.86, 26.85], [-1.29, 0.17, 26.87], [-3.12, 4.77, 27.19], [-2.05, 2.09, 27.21], [-4.65, 2.12, 28.54], [-0.56, 4.8, 28.58], [-3.86, 0.19, 28.97], [-1.3, 2.91, 29.01], [-2.86, 4.05, 29.81], [-2.32, 1.34, 29.84], [-1.28, 5.17, 30.68], [-3.95, 2.52, 30.45], [-0.53, 3.34, 30.81], [-4.62, 0.65, 30.75], [-9.81, 2.04, 6.9], [-5.72, 4.73, 6.9], [-9.14, 0.2, 7.24], [-6.4, 2.89, 7.24], [-8.04, 4.04, 7.9], [-7.5, 1.35, 7.9], [-6.49, 5.21, 8.72], [-9.04, 2.52, 8.72], [-5.74, 3.27, 9.08], [-9.8, 0.58, 9.08], [-7.22, 0.61, 10.5], [-8.31, 3.3, 10.51], [-6.48, 2.52, 10.83], [-9.05, 5.21, 10.83], [-10.09, 1.34, 11.6], [-5.44, 4.03, 11.61], [-9.06, 2.85, 12.38], [-6.47, 0.16, 12.38], [-8.31, 4.77, 12.7], [-7.22, 2.08, 12.7], [-9.8, 2.08, 14.13], [-5.73, 4.77, 14.13], [-9.06, 0.16, 14.45], [-6.47, 2.85, 14.45], [-8.03, 4.04, 15.23], [-7.5, 1.34, 15.23], [-6.47, 5.22, 16.0], [-9.06, 2.53, 16.0], [-5.73, 3.3, 16.32], [-9.8, 0.61, 16.32], [-7.22, 0.61, 17.75], [-8.31, 3.3, 17.75], [-6.47, 2.53, 18.08], [-9.06, 5.22, 18.08], [-10.09, 1.34, 18.85], [-5.44, 4.04, 18.85], [-9.06, 2.85, 19.62], [-6.47, 0.16, 19.62], [-8.31, 4.77, 19.95], [-7.22, 2.08, 19.95], [-9.8, 2.08, 21.37], [-5.73, 4.77, 21.37], [-9.06, 0.16, 21.7], [-6.47, 2.85, 21.7], [-8.03, 4.04, 22.47], [-7.5, 1.34, 22.47], [-6.47, 5.22, 23.24], [-9.06, 2.53, 23.24], [-5.73, 3.3, 23.57], [-9.8, 0.61, 23.57], [-7.22, 0.61, 25.0], [-8.31, 3.3, 25.0], [-6.47, 2.53, 25.32], [-9.06, 5.22, 25.32], [-10.09, 1.35, 26.1], [-5.44, 4.04, 26.08], [-9.05, 2.87, 26.87], [-6.47, 0.17, 26.85], [-8.31, 4.77, 27.2], [-7.22, 2.09, 27.19], [-9.82, 2.14, 28.63], [-5.71, 4.8, 28.56], [-9.09, 0.16, 28.98], [-6.49, 2.9, 28.95], [-8.05, 4.04, 29.8], [-7.5, 1.35, 29.72], [-6.39, 5.25, 30.49], [-9.12, 2.47, 30.47], [-5.71, 3.38, 30.73], [-9.84, 0.65, 30.79], [-6.45, 3.18, 50.71], [-3.74, 0.57, 50.6], [-7.26, 4.27, 48.99], [-2.94, 4.9, 48.89], [-5.16, 1.92, 49.49], [-1.13, 0.53, 47.99], [-9.03, 3.18, 47.95], [-3.86, 3.16, 47.9], [-6.3, 0.62, 47.88], [-2.43, 1.91, 46.58], [-7.71, 1.86, 46.61], [-10.25, 4.56, 46.6], [-6.34, 3.22, 45.35], [-3.84, 0.5, 45.32], [-9.04, 0.58, 45.28], [-1.13, 3.24, 45.21], [-7.66, 4.58, 43.99], [-2.51, 4.58, 43.99], [-5.09, 1.89, 43.99], [-1.15, 0.54, 42.74], [-9.02, 3.2, 42.7], [-3.86, 3.29, 42.66], [-6.33, 0.54, 42.62], [-2.49, 1.89, 41.38], [-7.69, 1.89, 41.38], [-10.26, 4.58, 41.37], [-6.33, 3.23, 40.13], [-3.85, 0.51, 40.08], [-9.04, 0.6, 40.05], [-1.15, 3.23, 40.01], [-7.66, 4.58, 38.77], [-2.51, 4.58, 38.76], [-5.09, 1.89, 38.76], [-1.21, 0.58, 37.51], [-9.09, 3.21, 37.56], [-3.82, 3.25, 37.42], [-6.33, 0.53, 37.4], [-2.46, 1.93, 35.96], [-7.78, 1.89, 36.27], [-0.01, 4.55, 36.2], [-6.28, 3.1, 35.04], [-3.68, 0.35, 34.71], [-9.12, 0.61, 34.94], [-1.07, 3.34, 34.65], [-7.42, 4.74, 34.1], [-2.2, 4.88, 33.01], [-5.08, 1.74, 33.55], [-3.37, 2.84, 32.56], [-6.91, 0.83, 32.49]], "largest_force_eV_per_A": 0.077}, "notes_on_the_results": {"warnings": ["The slab of Rh₂O₃ carries a field, by which its levels are put 0.13 eV higher at the interface than in its middle. The values are less sure for that.", "The slab of ZnGa₂S₄ carries a field, by which its levels are put 0.15 eV higher at the interface than in its middle. The values are less sure for that.", "ZnGa₂S₄'s bare levels, and so the dipole, are those of its partly filled plane, and may be far from a real surface's. So may the line-up, where the crystals hardly bond.", "The joined cell has next to no gap in r²SCAN, so the offsets depend on how the states there are filled."]}, "run_times": ["structure search with the learned potential PET-MAD and D3 (189 atoms): 436 s on 16 vCPUs (AMD EPYC).", "r²SCAN+rVV10 potentials and edges of a bulk crystal in our DFT code, 2 runs (7 to 20 atoms): 5 to 10 s each on 16 vCPUs (AMD EPYC).", "HSE06 band edges of a bulk crystal in our DFT code (20 atoms): 6 s on 60 vCPUs (AMD EPYC).", "HSE06 band edges of a bulk crystal in our DFT code (7 atoms): 12 s on 16 vCPUs (AMD EPYC).", "r²SCAN+rVV10 relaxation of a slab in our DFT code, 3 runs (49 to 189 atoms): 39 to 848 s each on 16 vCPUs (AMD EPYC, Intel Xeon).", "r²SCAN+rVV10 single point of a slab in our DFT code, 3 runs (49 to 189 atoms): 19 to 359 s each on 16 vCPUs (AMD EPYC, Intel Xeon)."]}